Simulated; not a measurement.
{"formula": "Gd3Lu5O12", "space_group": "P1", "property": "band gap", "method": {"name": "HSE06, without phonons or spin–orbit coupling", "program": "dft"}, "notes": ["HSE06 with spin–orbit coupling isn't set up here for magnets.", "The remaining notes are on the crystal's structure and ground state.", "r²SCAN can choose the wrong magnetic order, or give one to a crystal that really has none."], "caution": "The crystal's structure or ground state is in some doubt; see the notes after the results.", "values": {"band_gap_eV": 5.14, "gap_type": "direct", "valence_top_at": "Γ", "conduction_bottom_at": "Γ", "least_direct_gap_eV": 5.14, "band_gap_with_spin_orbit_eV": null}, "structure": {"cell": {"a": 9.098, "b": 9.115, "c": 9.116, "alpha": 109.52, "beta": 109.33, "gamma": 109.41}, "sites": [["Gd", "1a", 0, 0, 0], ["Gd", "1a", 0.0313, 0.7494, 0.2179], ["Gd", "1a", 0.2206, 0.9673, 0.6893], ["Gd", "1a", 0.2862, 0.4665, 0.2518], ["Gd", "1a", 0.5037, 0.9358, 0.4342], ["Gd", "1a", 0.7815, 0.4645, 0.7474], ["Lu", "1a", 0.0011, 0.4966, 0.5013], ["Lu", "1a", 0.2484, 0.2198, 0.4715], ["Lu", "1a", 0.2532, 0.7133, 0.9652], ["Lu", "1a", 0.4674, 0.6823, 0.7198], ["Lu", "1a", 0.5001, 0.4344, 0.9355], ["Lu", "1a", 0.5384, 0.2518, 0.2183], ["Lu", "1a", 0.716, 0.9679, 0.1826], ["Lu", "1a", 0.7508, 0.2173, 0.9698], ["Lu", "1a", 0.752, 0.7155, 0.4651], ["Lu", "1a", 0.9672, 0.1825, 0.7156], ["O", "1a", 0.0183, 0.2596, 0.995], ["O", "1a", 0.0181, 0.748, 0.9544], ["O", "1a", 0.0257, 0.4424, 0.7257], ["O", "1a", 0.2074, 0.4446, 0.4617], ["O", "1a", 0.2205, 0.2338, 0.7126], ["O", "1a", 0.2423, 0.6753, 0.1914], ["O", "1a", 0.2627, 0.7529, 0.7403], ["O", "1a", 0.2912, 0.2068, 0.237], ["O", "1a", 0.2944, 0.9968, 0.4805], ["O", "1a", 0.479, 0.9873, 0.1967], ["O", "1a", 0.4859, 0.1791, 0.9426], ["O", "1a", 0.4931, 0.6846, 0.9814], ["O", "1a", 0.5153, 0.4553, 0.696], ["O", "1a", 0.5196, 0.4908, 0.1973], ["O", "1a", 0.5303, 0.7273, 0.5177], ["O", "1a", 0.7104, 0.9461, 0.9248], ["O", "1a", 0.7131, 0.1831, 0.7032], ["O", "1a", 0.7398, 0.4769, 0.4938], ["O", "1a", 0.7667, 0.9564, 0.4331], ["O", "1a", 0.776, 0.4831, 0.0091], ["O", "1a", 0.7975, 0.2502, 0.2403], ["O", "1a", 0.9786, 0.6995, 0.4275], ["O", "1a", 0.979, 0.9849, 0.2443], ["O", "1a", 0.9814, 0.9431, 0.7308]], "relaxed_in": "r²SCAN", "starting_structure": "a guess, made by putting other elements into another crystal's structure, and relaxing or resizing it with learned potentials"}, "ground_state": {"method": "r²SCAN", "program": "dft", "energy_above_hull_meV_per_atom": 9, "band_gap_eV": 3.86, "magnetic_order": "ferrimagnetic", "kind_of_order_is_decided_in_this_method": false}, "notes_on_the_results": {"notes": ["Both edges belong to the majority spin.", "The remaining notes are on the crystal's structure and ground state.", "The magnetic order is undecided, since the lowest states are too close to rank with confidence.", "The gap depends on the order: in r²SCAN and on the same k-points, another state, with opposed spins and no net moment, has a gap that is 0.05 eV wider."], "on_the_method": {"known_error": "In our tests on crystals other than halides to which it gave 4 to 6 eV, HSE06 missed 14 measured band gaps by 0.4 eV on average, nearly always too narrow, and 28 edges of absorption by as much, either way."}}, "run_times": {"this_property": ["HSE06 single point (40 atoms, 2×2×2 k-mesh, spin-polarised): 64 s on 32 vCPUs (AMD EPYC)."]}}